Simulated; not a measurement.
{"formula": "Fr4H2S", "space_group": "I-42d", "property": "relaxed structure and formation energy", "method": {"name": "r²SCAN+rVV10", "program": "dft", "known_error": "On compounds with a large volume per atom in our tests, it missed measured formation enthalpies by 0.06 eV per atom and volumes by 1.7% on average."}, "notes": ["The values with spin–orbit coupling rest on a further run, with no atom moved. All the others leave it out.", "The hull is built from a list of measured and predicted phases of these elements, in the same method. Most of those were relaxed by a learned potential and then loosely by DFT, which in a few left the potential's cell as it was.", "The formation energy leaves out zero-point energy, which matters with so much hydrogen.", "Nearly all the compounds of Fr from which the hull is built are copies of like elements' compounds, so a missing competing phase is likelier than usual.", "Francium has no stable isotope, so this crystal is radioactive.", "The gap in r²SCAN+rVV10 is typically 20 to 30% too narrow, by our tests."], "caution": "Some of these results are doubtful; see the notes after them.", "structure": {"cell": {"a": 10.275, "c": 9.839}, "sites": [["Fr", "16e", 0.0593, 0.1845, 0.3163], ["H", "8d", 0.3579, 0.25, 0.125], ["S", "4a", 0, 0, 0]], "relaxed_in": "r²SCAN+rVV10", "before_relaxation": {"source": "a guess, made by putting other elements into another crystal's structure, with its cell estimated from like compounds, by learned potentials and a fit to DFT's volumes", "space_group": "I-42d", "cell": {"a": 10.698, "c": 10.338}, "sites": [["Fr", "16e", 0.0028, 0.1819, 0.3178], ["H", "8d", 0.4934, 0.25, 0.125], ["S", "4a", 0, 0, 0]]}}, "values": {"formation_energy_eV_per_atom": -0.617, "energy_above_hull_meV_per_atom": 21, "band_gap_eV": 2.75, "gap_is_direct": false, "least_direct_gap_eV": 2.95, "density_g_per_cm3": 5.92, "volume_Å3_per_atom": 37.1, "magnetic_order": "none", "formation_energy_with_spin_orbit_eV_per_atom": -0.623, "band_gap_with_spin_orbit_eV": 2.72, "least_direct_gap_with_spin_orbit_eV": 2.89, "dimensions_of_bonding": 3, "is_polar": false, "nearest_neighbours_Å": {"Fr–H": 3.23, "Fr–S": 3.36}, "neighbours": {"Fr": "3 H (1 at 3.23, 1 at 3.26 and 1 at 3.66 Å) and 2 S at 3.36 and 3.69 Å (S–Fr–S 108°)", "H": "6 Fr (2 at 3.23, 2 at 3.26 and 2 at 3.66 Å)", "S": "8 Fr (4 at 3.36 and 4 at 3.69 Å)"}, "shortest_distances_of_other_pairs_Å": {"Fr–Fr": 3.98}, "lowest_mixture_of_other_formulas": [{"formula": "FrH", "space_group": "Fm-3m", "share_of_atoms": 0.571, "formation_energy_eV_per_atom": -0.226, "structure_is_by_analogy": true}, {"formula": "Fr2S", "space_group": "Pnma", "share_of_atoms": 0.429, "formation_energy_eV_per_atom": -1.187, "structure_is_by_analogy": true}], "energy_above_that_mixture_meV_per_atom": 21}, "notes_on_the_results": {"notes": ["DFT reaches this structure both by itself and after a learned potential has taken the relaxation's first steps. No distortion of lower symmetry was looked for, except any that an order of spins or orbitals brings, so the crystal may be unstable against one.", "The crystal's relaxation moved far from the starting structure.", "The formation energy is relative to bcc Fr (a calculated form, as the solid has never been made), H₂ molecules and orthorhombic S₈.", "Another structure of this formula, one built by analogy with a form of Cs₄H₂S, in space group I-42d too, is level with the crystal, and has nearly the same volume.", "No moments survive from a start with parallel spins.", "The band gap is indirect, from Γ to a point near k = (0, 0, 0.68). The least direct gap lies at a point near k = (0, 0, 0.68). Here k is in the reciprocal axes of the conventional cell."]}, "run_times": {"relaxation_and_ground_state": ["The learned potential PET-MAD, first guess at the structure, which DFT may not use (14 atoms): 15 s on 4 vCPUs (AMD EPYC).", "r²SCAN+rVV10 single point, 3 runs (14 atoms): from 48 s (16 k-points) to 2.5 min (3×3×3 k-mesh, spin-polarised) on 4 vCPUs (Intel Xeon), summing to 5.3 min.", "r²SCAN+rVV10 relaxation, 3 runs (14 atoms): from 31 s (72 k-points, 2 steps) to 4.5 min (3×3×3 k-mesh, 20 steps) on 16 vCPUs (Intel Xeon), summing to 9.3 min.", "r²SCAN+rVV10 relaxation (14 atoms, 16 k-points, 15 steps): 17 min on 4 vCPUs (Intel Xeon).", "r²SCAN+rVV10 single point with band energies, 2 runs (14 atoms, 3×3×3 k-mesh): 22 s (bands at 21 k-points) and 43 s (bands at 26 k-points) on 16 vCPUs (Intel Xeon).", "r²SCAN+rVV10+SOC single point with band energies (14 atoms, 16 k-points, bands at 10 k-points): 2.7 min on 16 vCPUs (Intel Xeon).", "Together these used 5.0 vCPU-hours."]}}